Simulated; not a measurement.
{"material": "I-42d ZnSnP₂(110) on F-43m CdTe(110)", "family": "junctions of semiconductors and insulators", "design": {"substrate": "CdTe", "film": "ZnSnP2", "fit": 1}, "method": "One abrupt interface between two stoichiometric slabs in vacuum, at 0 K, with the film strained to the substrate. Indices are on the axes of each space group's standard setting. Each crystal was relaxed beforehand in r²SCAN+rVV10 in VASP. The learned potential PET-MAD ranked its faces and endings, and with D3 chose the arrangement, and but for magnetic metals and some other magnets set the film's thinning and inner displacements and each slab's far face, which DFT holds as they are. r²SCAN+rVV10 in our DFT code (PAW, 480 eV, dipole correction) relaxed up to 6 Å on each side of the interface, and the same atoms of each slab alone, for up to three pairs of endings. The values are those of the pair with the highest work of separation less the cost of its two cuts, which is the potential's less what the bare slabs gain in DFT. Band edges are those of the unstrained bulk crystals in HSE06, plus any spin–orbit shift from r²SCAN in VASP, lined up by the atoms' potentials in each slab's middle, and followed to the interface along any field there.", "check_against_measurements": {"summary": "The valence offsets were compared with published measurements on 103 pairs, whatever face was measured, and the conduction offsets on 40, many of them derived from measured gaps. They were 0.91 and 0.93 eV off (root mean square). Half of the valence offsets were within 0.38 eV, but 19 missed by over 1 eV, and the worst by 3.9 eV. Sorted afterwards, those with a face that is said to be made neutral by a partly filled plane, or with a warning of a field, did no better than predicting no change, and those with a gap of over 6 eV were about 1.2 eV off. The work and the dipole are unchecked. About a fifth of the library was added after this comparison: most of its magnets, ordered alloys and semimetals, every crystal of over 24 atoms, and those with Pr, Nd or a noble gas.", "properties": {"valence offset": {"bar": "missed, with a mean error in a change of 0.92 eV, against a bar of 0.35 and 1.76 for predicting no change", "least_change_taken_as_resolved": "0.95 eV"}, "conduction offset": {"bar": "missed, with a mean error in a change of 0.70 eV, against a bar of 0.35 and 1.42 for predicting no change", "least_change_taken_as_resolved": "0.95 eV"}}}, "known_limit": "Our DFT code often warns that a k-mesh, which is shifted off Γ, lacks the crystal's symmetry. For 107 bulk crystals with that warning, the HSE06 gaps were within 0.1 eV of VASP's. Its effect on the slabs is untested.", "warnings": ["Nothing tests how far the two crystals would react in time, or whether this interface could be grown. Other faces, endings or oxygen contents can give very different values."], "caution": "Some of these results are doubtful; see the notes after them.", "substrate": {"formula": "CdTe", "space_group": "F-43m", "lattice_lengths_A": [6.527, 6.527, 6.527], "face": "(110)", "cells_in_the_ending": 1, "outer_planes_before_relaxing": "CdTe, CdTe at 2.3 Å", "on_the_relaxed_bare_face": "each element's outermost atom lies at a depth of 0.0 Å for Te and 0.8 Å for Cd", "hse06_gap_eV": 1.29, "r2scan_rvv10_gap_without_spin_orbit_coupling_eV": 1.17, "spin_orbit_coupling_included": true, "bare_ionisation_energy_eV": 5.45, "bare_electron_affinity_eV": 4.16}, "film": {"formula": "ZnSnP2", "space_group": "I-42d", "lattice_lengths_A": [5.631, 5.631, 11.285], "face": "(110)", "cells_in_the_ending": 1, "outer_planes_before_relaxing": "ZnSnP₂, ZnSnP₂ at 2.1 Å", "on_the_relaxed_bare_face": "each element's outermost atom lies at a depth of 0.0 Å for P, 0.6 Å for Sn and 0.7 Å for Zn", "note": "The lattice lengths are the unstrained crystal's, and the bare levels the strained film's.", "hse06_gap_eV": 1.72, "r2scan_rvv10_gap_without_spin_orbit_coupling_eV": 1.29, "spin_orbit_coupling_included": true, "bare_ionisation_energy_eV": 5.62, "bare_electron_affinity_eV": 3.9}, "fit": "2 cells of ZnSnP₂(110) on 3 of CdTe(110), with [1-10] along [1-1-2], in 90.4 Å² and 156 atoms; the film is strained by +0.4% and +0.2% in the plane and +0.0% along its normal", "values": {"valence_offset_eV": 0.41, "conduction_offset_eV": 0.83, "work_of_separation_J_per_m2": 0.58, "shortest_distance_across_A": 2.46, "interface_dipole_eV": 0.57, "alignment": "staggered (type II), with the lower conduction edge in CdTe and the higher valence edge in ZnSnP₂"}, "standard_errors": {}, "definitions": {"valence_offset_eV": "The film's valence edge less the substrate's.", "conduction_offset_eV": "The film's conduction edge less the substrate's.", "work_of_separation_J_per_m2": "The energy to part the interface into two relaxed slabs, with the film still strained.", "shortest_distance_across_A": "The shortest distance between an atom of the substrate and one of the film.", "interface_dipole_eV": "How far joining raises the film's levels against the substrate's, from where a common vacuum level puts them."}, "search": ["the learned potential PET-MAD, with D3's dispersion, relaxed 32 placings, and has a work of separation of 0.61 J/m² for this one", "CdTe ends, before relaxing and in one cell of its face, in CdTe, CdTe at 2.3 Å", "ZnSnP₂ ends, before relaxing and in one cell of its face, in ZnSnP₂, ZnSnP₂ at 2.1 Å"], "other_endings": [], "bonding": "shortest distance across 2.46 Å (P–Cd, the film's atom first); contacts within 1.17 times their covalent radii and 0.7 Å of both atoms' shortest: P–Cd 2.2 per nm² at 2.46–2.62 Å, P–Te 2.2 per nm² at 2.53–2.54 Å, Zn–Te 1.1 per nm² at 2.68 Å, Sn–Cd 2.2 per nm² at 2.75–3.07 Å", "structure": {"cell_A": [[4.615, 6.527, 0.0], [-9.23, 6.527, 0.0], [0.0, 0.0, 60.48]], "symbols": "Cd Te Cd Te Cd Te Cd Te Cd Te Cd Te Cd Te Cd Te Cd Te Cd Te Cd Te Cd Te Cd Te Cd Te Cd Te Cd Te Cd Te Cd Te Cd Te Cd Te Cd Te Cd Te Cd Te Cd Te Cd Te Cd Te Cd Te Cd Te Cd Te Cd Te P Zn Sn P P Zn Sn P P Zn Sn P P Zn Sn P P Zn Sn P P Zn Sn P P Zn Sn P P Zn Sn P P Zn Sn P P Zn Sn P P Zn Sn P P Zn Sn P P Zn Sn P P Zn Sn P P Zn Sn P P Zn Sn P P Zn Sn P P Zn Sn P P Zn Sn P P Zn Sn P P Zn Sn P P Zn Sn P P Zn Sn P P Zn Sn P", "substrate_atoms": 60, "positions_from_the_learned_potential_A": [[-2.31, 10.26, 8.38], [-4.62, 11.57, 7.58], [-4.62, 6.46, 10.0], [-2.31, 8.11, 10.13], [-2.31, 9.79, 12.39], [-4.62, 11.42, 12.39], [-4.62, 13.05, 14.7], [-2.31, 8.16, 14.7], [-2.31, 9.79, 17.0], [-4.62, 11.42, 17.0], [-4.62, 6.53, 19.31], [-2.31, 8.16, 19.31], [-2.31, 9.79, 21.62], [-4.62, 11.42, 21.62], [-4.62, 6.53, 23.93], [-2.31, 8.16, 23.93], [-2.46, 9.59, 26.41], [-4.66, 11.32, 26.08], [-4.5, 6.01, 28.76], [-2.48, 8.16, 28.94], [2.3, 3.73, 8.38], [-0.0, 5.04, 7.58], [-4.62, 12.99, 10.0], [-6.93, 8.11, 10.13], [2.31, 3.26, 12.39], [0.0, 4.9, 12.39], [0.0, 6.53, 14.7], [-6.92, 8.16, 14.7], [2.31, 3.26, 17.0], [0.0, 4.9, 17.0], [0.0, 0.0, 19.31], [-6.92, 8.16, 19.31], [-6.92, 9.79, 21.62], [0.0, 4.9, 21.62], [0.0, 0.0, 23.93], [-6.92, 8.16, 23.93], [2.2, 3.29, 26.15], [-0.09, 4.93, 26.23], [-8.79, 6.42, 28.27], [-6.68, 8.16, 28.33], [-2.31, 3.73, 8.38], [-4.62, 5.04, 7.58], [-0.0, 6.46, 10.0], [2.3, 8.11, 10.13], [-2.31, 3.26, 12.39], [-4.62, 4.9, 12.39], [-4.62, 6.53, 14.7], [2.31, 8.16, 14.7], [-2.31, 3.26, 17.0], [-4.62, 4.9, 17.0], [0.0, 6.53, 19.31], [2.31, 8.16, 19.31], [-2.31, 3.26, 21.62], [-4.62, 4.9, 21.62], [0.0, 6.53, 23.93], [2.31, 8.16, 23.93], [-2.44, 3.3, 26.19], [-4.76, 4.78, 26.25], [1.03, 5.92, 28.52], [-1.84, 1.59, 28.46], [-7.39, 8.82, 52.85], [-4.88, 4.59, 52.26], [-0.33, 1.21, 52.28], [-2.81, 5.41, 52.9], [0.49, 5.5, 50.76], [-1.8, 4.8, 50.81], [0.58, 8.01, 50.7], [-1.7, 2.42, 50.59], [-2.85, 5.63, 48.8], [-0.59, 1.49, 48.68], [-5.21, 4.75, 48.69], [-7.56, 8.76, 48.6], [-1.8, 2.24, 46.79], [0.56, 8.02, 46.71], [-1.75, 4.76, 46.7], [0.6, 5.65, 46.62], [-7.47, 8.91, 44.8], [-5.21, 4.76, 44.72], [-0.6, 1.49, 44.72], [-2.96, 5.51, 44.63], [0.5, 5.5, 42.81], [-1.75, 4.76, 42.72], [0.56, 8.02, 42.72], [-1.7, 2.38, 42.64], [-2.86, 5.65, 40.82], [-0.6, 1.49, 40.73], [-5.21, 4.76, 40.73], [-7.57, 8.77, 40.65], [-1.8, 2.24, 38.83], [0.56, 8.02, 38.74], [-1.75, 4.76, 38.74], [0.6, 5.65, 38.66], [-7.47, 8.91, 36.84], [-5.21, 4.76, 36.75], [-0.6, 1.49, 36.75], [-2.96, 5.51, 36.67], [0.55, 5.49, 34.84], [-1.71, 4.76, 34.77], [0.61, 8.0, 34.82], [-1.66, 2.37, 34.63], [-2.82, 5.63, 32.89], [-0.58, 1.43, 32.67], [-5.15, 4.8, 32.91], [-7.55, 8.76, 32.62], [-2.01, 2.27, 30.91], [0.53, 7.85, 31.3], [-2.21, 4.83, 30.53], [0.28, 5.58, 30.84], [-0.47, 8.82, 52.85], [2.05, 4.59, 52.26], [-2.64, 7.73, 52.28], [-5.12, 11.94, 52.9], [-6.43, 5.5, 50.76], [-4.1, 11.32, 50.81], [-6.34, 8.01, 50.7], [-4.01, 8.95, 50.59], [-5.15, 12.16, 48.8], [-2.89, 8.02, 48.68], [1.71, 4.75, 48.69], [-0.63, 8.76, 48.6], [-4.11, 8.77, 46.79], [-6.37, 8.02, 46.71], [-4.06, 11.28, 46.7], [-6.32, 5.65, 46.62], [-0.55, 8.91, 44.8], [1.71, 4.76, 44.72], [-2.9, 8.02, 44.72], [-5.27, 12.03, 44.63], [-6.42, 5.5, 42.81], [-4.06, 11.28, 42.72], [-6.37, 8.02, 42.72], [-4.01, 8.91, 42.64], [-5.16, 12.17, 40.82], [-2.9, 8.02, 40.73], [1.71, 4.76, 40.73], [-0.65, 8.77, 40.65], [-4.11, 8.77, 38.83], [-6.37, 8.02, 38.74], [-4.06, 11.28, 38.74], [-6.32, 5.65, 38.66], [-0.55, 8.91, 36.84], [1.71, 4.76, 36.75], [-2.9, 8.02, 36.75], [-5.27, 12.03, 36.67], [-6.47, 5.52, 34.9], [-4.09, 11.28, 34.75], [-6.41, 8.02, 34.76], [-4.06, 8.91, 34.69], [-5.11, 12.13, 32.78], [-2.93, 7.98, 32.85], [1.74, 4.74, 32.73], [-0.75, 8.83, 32.9], [-3.89, 8.94, 30.91], [-6.09, 8.03, 30.92], [-3.96, 11.44, 30.58], [-6.12, 5.65, 30.8]], "relaxed_positions_A": [[-2.31, 10.26, 8.38], [-4.62, 11.57, 7.58], [-4.62, 6.46, 10.0], [-2.31, 8.11, 10.13], [-2.31, 9.79, 12.39], [-4.62, 11.42, 12.39], [-4.62, 13.05, 14.7], [-2.31, 8.16, 14.7], [-2.31, 9.79, 17.0], [-4.62, 11.42, 17.0], [-4.62, 6.53, 19.31], [-2.31, 8.16, 19.31], [-2.31, 9.79, 21.62], [-4.62, 11.42, 21.62], [-4.62, 6.53, 23.93], [-2.31, 8.16, 23.93], [-2.48, 9.6, 26.44], [-4.68, 11.32, 26.06], [-4.45, 5.98, 28.79], [-2.45, 8.17, 28.93], [2.3, 3.73, 8.38], [-0.0, 5.04, 7.58], [-4.62, 12.99, 10.0], [-6.93, 8.11, 10.13], [2.31, 3.26, 12.39], [0.0, 4.9, 12.39], [0.0, 6.53, 14.7], [-6.92, 8.16, 14.7], [2.31, 3.26, 17.0], [0.0, 4.9, 17.0], [0.0, 0.0, 19.31], [-6.92, 8.16, 19.31], [-6.92, 9.79, 21.62], [0.0, 4.9, 21.62], [0.0, 0.0, 23.93], [-6.92, 8.16, 23.93], [2.16, 3.29, 26.17], [-0.12, 4.94, 26.22], [-8.8, 6.38, 28.29], [-6.7, 8.15, 28.32], [-2.31, 3.73, 8.38], [-4.62, 5.04, 7.58], [-0.0, 6.46, 10.0], [2.3, 8.11, 10.13], [-2.31, 3.26, 12.39], [-4.62, 4.9, 12.39], [-4.62, 6.53, 14.7], [2.31, 8.16, 14.7], [-2.31, 3.26, 17.0], [-4.62, 4.9, 17.0], [0.0, 6.53, 19.31], [2.31, 8.16, 19.31], [-2.31, 3.26, 21.62], [-4.62, 4.9, 21.62], [0.0, 6.53, 23.93], [2.31, 8.16, 23.93], [-2.46, 3.31, 26.21], [-4.78, 4.8, 26.24], [1.06, 5.87, 28.52], [-1.84, 1.57, 28.44], [-7.39, 8.82, 52.85], [-4.87, 4.59, 52.26], [-0.33, 1.21, 52.28], [-2.8, 5.41, 52.91], [0.5, 5.5, 50.77], [-1.79, 4.8, 50.82], [0.59, 8.01, 50.71], [-1.69, 2.42, 50.6], [-2.84, 5.63, 48.81], [-0.58, 1.49, 48.69], [-5.21, 4.75, 48.69], [-7.55, 8.76, 48.61], [-1.8, 2.24, 46.8], [0.56, 8.02, 46.71], [-1.74, 4.76, 46.71], [0.61, 5.65, 46.63], [-7.46, 8.91, 44.81], [-5.21, 4.76, 44.72], [-0.59, 1.49, 44.72], [-2.95, 5.51, 44.63], [0.51, 5.5, 42.82], [-1.74, 4.76, 42.73], [0.56, 8.02, 42.73], [-1.7, 2.38, 42.65], [-2.85, 5.65, 40.83], [-0.59, 1.49, 40.74], [-5.2, 4.76, 40.74], [-7.57, 8.77, 40.65], [-1.8, 2.24, 38.84], [0.56, 8.02, 38.75], [-1.74, 4.76, 38.75], [0.61, 5.65, 38.66], [-7.46, 8.91, 36.85], [-5.21, 4.76, 36.76], [-0.59, 1.49, 36.76], [-2.95, 5.51, 36.67], [0.56, 5.48, 34.84], [-1.71, 4.75, 34.77], [0.61, 7.99, 34.82], [-1.66, 2.38, 34.63], [-2.79, 5.63, 32.89], [-0.58, 1.44, 32.67], [-5.14, 4.8, 32.91], [-7.55, 8.76, 32.61], [-2.01, 2.25, 30.87], [0.53, 7.84, 31.29], [-2.2, 4.81, 30.53], [0.28, 5.58, 30.83], [-0.46, 8.82, 52.85], [2.05, 4.59, 52.26], [-2.63, 7.73, 52.28], [-5.11, 11.94, 52.91], [-6.42, 5.5, 50.77], [-4.1, 11.32, 50.82], [-6.33, 8.01, 50.71], [-4.0, 8.95, 50.6], [-5.15, 12.16, 48.81], [-2.89, 8.02, 48.69], [1.72, 4.75, 48.69], [-0.63, 8.76, 48.61], [-4.11, 8.77, 46.8], [-6.36, 8.02, 46.71], [-4.05, 11.28, 46.71], [-6.31, 5.65, 46.63], [-0.54, 8.91, 44.81], [1.72, 4.76, 44.72], [-2.9, 8.02, 44.72], [-5.26, 12.03, 44.63], [-6.41, 5.5, 42.82], [-4.05, 11.28, 42.73], [-6.36, 8.02, 42.73], [-4.0, 8.91, 42.65], [-5.16, 12.17, 40.83], [-2.9, 8.02, 40.74], [1.72, 4.76, 40.74], [-0.64, 8.77, 40.65], [-4.11, 8.77, 38.84], [-6.36, 8.02, 38.75], [-4.05, 11.28, 38.75], [-6.31, 5.65, 38.66], [-0.54, 8.91, 36.85], [1.72, 4.76, 36.76], [-2.9, 8.02, 36.76], [-5.26, 12.03, 36.67], [-6.46, 5.51, 34.9], [-4.09, 11.29, 34.75], [-6.4, 8.02, 34.76], [-4.05, 8.92, 34.69], [-5.1, 12.14, 32.78], [-2.94, 7.99, 32.84], [1.75, 4.74, 32.73], [-0.74, 8.82, 32.89], [-3.89, 8.93, 30.88], [-6.08, 8.03, 30.92], [-3.95, 11.44, 30.6], [-6.1, 5.66, 30.8]], "largest_force_eV_per_A": 0.045}, "notes_on_the_results": {"warnings": ["The joined cell has rearranged, moving an atom of Cd in CdTe by 1.3 Å, and another search could end elsewhere."]}, "run_times": ["structure search with the learned potential PET-MAD and D3 (156 atoms): 245 s on 16 vCPUs (AMD EPYC).", "r²SCAN+rVV10 potentials and edges of a bulk crystal in our DFT code, 2 runs (2 to 8 atoms): 4 to 7 s each on 16 vCPUs (AMD EPYC).", "HSE06 band edges of a bulk crystal in our DFT code, 2 runs (2 to 8 atoms): 9 s each on 16 vCPUs (AMD EPYC).", "r²SCAN+rVV10 relaxation of a slab in our DFT code, 3 runs (60 to 156 atoms): 24 to 264 s each on 16 vCPUs (AMD EPYC).", "r²SCAN+rVV10 single point of a slab in our DFT code, 3 runs (60 to 156 atoms): 40 to 448 s each on 16 vCPUs (AMD EPYC, Intel Xeon)."]}